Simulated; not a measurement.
{"series": "Adsorption of the methylsilanes on Si(111), with one CH₃ on each top Si atom", "what_changes": "the number of methyl groups", "about": "These values are gathered from the members' own records, and the series may have further members that aren't given here. A pair of members is compared in the methods that have both. The methods disagree on it if two put it in opposite orders, each by more than any stated margin, and it's otherwise too close to tell if one is within that margin. Signs are counted likewise. A percentage is null where the mean size is within the margin. Agreement between methods doesn't show that they're right.", "quantities": [{"quantity": "adsorption energy, in eV", "methods_and_checks": ["Plane-wave PAW DFT, with one adsorbate in a periodic slab's cell. A learned potential proposed the poses, r²SCAN+rVV10 relaxed the best, and the other functionals took its lowest structure, which they relaxed again on metals and left as it was elsewhere, so another form may be lower in them. Each value is for the lowest structure found in which the adsorbate stays whole, counted from the clean slab and the free adsorbate, and is negative for binding. A member that reacted in every start, or in effect in its lowest structure, is missing. Reactions weren't searched for and no barrier was calculated, so a member with no remark on a lower product may be only metastable too. Members can also differ in their cell, as each one's coverage shows, and unlike surfaces in their slab's thickness and in how fully they're ended."], "members": [{"member": "SiH4", "note": "0.9 per nm²; no bond to the surface; its class is unchecked against measurements", "r²SCAN+rVV10": -0.15, "rev-vdW-DF2": -0.14, "RPBE-D3": -0.15, "HSE06-D3": -0.18, "ωB97M-V": -0.17}, {"member": "SiHMe3", "note": "0.9 per nm²; no bond to the surface; its class is unchecked against measurements", "r²SCAN+rVV10": -0.27, "rev-vdW-DF2": -0.26, "RPBE-D3": -0.28, "HSE06-D3": -0.31, "ωB97M-V": -0.31}, {"member": "SiMe4", "note": "0.9 per nm²; no bond to the surface; its class is unchecked against measurements", "r²SCAN+rVV10": -0.28, "rev-vdW-DF2": -0.27, "RPBE-D3": -0.29, "HSE06-D3": -0.32, "ωB97M-V": -0.32}], "agreement": {"margin": 0.05, "all methods": {"on_each_member's_sign": {"agree": 3, "disagree": 0}, "on_each_pair's_order": {"agree": 2, "disagree": 0, "too_close_to_tell": 1}}, "rev-vdW-DF2 against r²SCAN+rVV10": {"on_each_member's_sign": {"agree": 3, "disagree": 0}, "on_each_pair's_order": {"agree": 2, "disagree": 0, "too_close_to_tell": 1}, "mean_difference": 0.01, "mean_absolute_difference_as_percent_of_the_mean_size": 4.3, "mean_absolute_difference_in_changes_between_members_as_percent_of_their_mean_size": 0.0}, "RPBE-D3 against r²SCAN+rVV10": {"on_each_member's_sign": {"agree": 3, "disagree": 0}, "on_each_pair's_order": {"agree": 2, "disagree": 0, "too_close_to_tell": 1}, "mean_difference": -0.00667, "mean_absolute_difference_as_percent_of_the_mean_size": 2.9, "mean_absolute_difference_in_changes_between_members_as_percent_of_their_mean_size": 7.7}, "HSE06-D3 against r²SCAN+rVV10": {"on_each_member's_sign": {"agree": 3, "disagree": 0}, "on_each_pair's_order": {"agree": 2, "disagree": 0, "too_close_to_tell": 1}, "mean_difference": -0.0367, "mean_absolute_difference_as_percent_of_the_mean_size": 15.7, "mean_absolute_difference_in_changes_between_members_as_percent_of_their_mean_size": 7.7}, "ωB97M-V against r²SCAN+rVV10": {"on_each_member's_sign": {"agree": 3, "disagree": 0}, "on_each_pair's_order": {"agree": 2, "disagree": 0, "too_close_to_tell": 1}, "mean_difference": -0.0333, "mean_absolute_difference_as_percent_of_the_mean_size": 14.3, "mean_absolute_difference_in_changes_between_members_as_percent_of_their_mean_size": 15.4}}}]}